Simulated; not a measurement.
{"formula": "Ti5Sn3S", "space_group": "P6_3/mcm", "property": "Bader charges", "method": {"name": "r²SCAN, with Bader's analysis of the density", "program": "our DFT code", "known_error": "In our tests on over 100 crystals, our DFT code's and VASP's mean charges of an element differed by 0.01 e in the median, and by about 0.3 e at most, in perchlorates, where our DFT code's match a calculation with all the electrons."}, "notes": ["Sites are numbered by element in the order of the structure's list, and are given only where an element's atoms differ by 0.05 e or more.", "A Bader charge is not an oxidation state: in a salt it's usually smaller, and in an alloy it also counts how the atoms share the space.", "Our own script averages the atoms' charges, and gives any maximum of the density on a bond between two like atoms of a non-metal or metalloid to those atoms.", "Electrons between the atoms, as in an electride, count as an atom's unless the density has a maximum there.", "The values leave out spin–orbit coupling."], "structure": {"cell": {"a": 8.094, "c": 5.66}, "sites": [["Ti", "4d", "1/3", "2/3", 0], ["Ti", "6g", 0.2476, 0, 0.25], ["Sn", "6g", 0.5978, 0, 0.25], ["S", "2b", 0, 0, 0]], "relaxed_in": "r²SCAN", "starting_structure": "a guess, made by putting other elements into another crystal's structure, and relaxing or resizing it with learned potentials"}, "values": {"mean_charges_e": {"Ti": 1.16, "Sn": -1.45, "S": -1.44}, "charges_of_unlike_sites_e": {"Ti1": 1.03, "Ti2": 1.25}, "mean_basin_volumes_Å3": {"Ti": 11.9, "Sn": 27.5, "S": 18.4}}, "ground_state": {"method": "r²SCAN", "program": "our DFT code", "energy_above_hull_meV_per_atom": 0, "magnetic_order": "none"}, "run_times": {"this_property": ["Our DFT code, r²SCAN single point with Bader charges (18 atoms, 324 k-points): 54 s on 4 vCPUs (AMD EPYC)."]}}